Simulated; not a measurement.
{"formula": "Cs3(B12Cl12)I", "space_group": "R-3m", "property": "orbital make-up of the electronic states", "method": {"name": "r²SCAN, with Löwdin's projections of the states", "program": "our DFT code", "known_error": "In our tests on 61 crystals, our DFT code and VASP agreed within 0.05 eV on a centre and 1 point on a share nine times in ten, but another choice of orbitals often changes a share by 10 to 60% of itself, and typically moves a centre by 0.1 eV, or by 0.3 for an early metal's d and 0.7 for a metal's p."}, "notes": ["Our DFT code projects the states on free atoms' orbitals, made orthogonal by Löwdin's method, and our own script averages over energy, so counts and shares are approximate.", "A shell's centre is the mean energy of the middle 80% of its filled states, over all its element's atoms, and its marks are the means around their 10% and 90% points. Its count includes its share of the bonds, so a formally empty shell has one too.", "Energies are from the valence-band top, and states are counted down to −17 eV. A shell may have gaps between its marks, so its centre is a mean and needn't be a level. Weight in a distant band can pull a mark far out, and the centre too.", "The shares of the highest filled and the lowest empty state are means over any states that are degenerate with them. Those within 0.3 eV can differ, since a flatter band nearby can outweigh that state.", "The empty d shell of Cs isn't projected on, so the other atoms' shares take in part of that weight.", "These states are calculated without spin–orbit coupling, which would split Cs 5p and I 5p.", "The remaining notes are on the crystal's structure and ground state.", "The gap in r²SCAN is typically 20 to 30% too narrow, by our tests.", "With spin–orbit coupling a gap in r²SCAN is usually too narrow, so it needn't be nearer the real one than the gap without."], "caution": "Some of these results are doubtful; see the notes after them.", "structure": {"cell": {"a": 12.834, "c": 14.193}, "sites": [["Cs", "9d", 0.5, 0, 0.5], ["B", "18h", 0.0462, 0.9538, 0.4057], ["B", "18h", 0.0751, 0.9249, 0.5227], ["I", "3a", 0, 0, 0], ["Cl", "18h", 0.0923, 0.9077, 0.3027], ["Cl", "18h", 0.1537, 0.8463, 0.5531]], "relaxed_in": "r²SCAN", "starting_structure": "a guess, made by putting other elements into another crystal's structure, and relaxing or resizing it with learned potentials"}, "values": {"filled_shells": {"Cs 5p": {"electrons_per_atom": 6.0, "centre_eV": -7.83, "lower_mark_eV": -7.9, "upper_mark_eV": -7.7}, "B 2p": {"electrons_per_atom": 2.3, "centre_eV": null, "lower_mark_eV": null, "upper_mark_eV": -1.9}, "I 5p": {"electrons_per_atom": 5.8, "centre_eV": -0.13, "lower_mark_eV": -0.2, "upper_mark_eV": 0.0}, "Cl 3p": {"electrons_per_atom": 5.3, "centre_eV": -3.59, "lower_mark_eV": -6.3, "upper_mark_eV": -2.1}}, "shares_within_0.3_eV_of_the_valence_band_top_percent": {"I 5p": 95, "Cl 3p": 1, "the rest": 4}, "shares_within_0.3_eV_of_the_conduction_band_bottom_percent": {"Cl 3p": 32, "B 2p": 19, "I 5p": 1, "the rest": 48}, "shares_of_the_highest_filled_state_percent": {"I 5p": 96, "Cl 3p": 2, "B 2p": 1, "the rest": 1}, "shares_of_the_lowest_empty_state_percent": {"Cl 3p": 27, "B 2p": 18, "the rest": 55}}, "ground_state": {"method": "r²SCAN", "program": "our DFT code", "energy_above_hull_meV_per_atom": 9, "magnetic_order": "none"}, "notes_on_the_results": {"notes": ["Part of B 2p lies far down, among the s bands, which pull its lower mark down to −15.3 eV, and can pull its centre too, which comes out at −6.93 eV, so neither is given as a value.", "The highest energy at which Cs 5p holds most of the states is −7.67 eV, and the next band begins 0.55 eV above that.", "The rest of the states lies in shells that aren't named, such as most elements' outer s, or in no orbital, as between the atoms. At the conduction-band bottom it is so large that the named shells are a poor description. Most metals' empty p shells aren't projected on, so their neighbours' counts and shares take in part of that weight."]}, "run_times": {"this_property": ["Our DFT code, r²SCAN single point with density of states (28 atoms, 3×3×3 k-mesh, 7×7×7 k-mesh for the density of states): 45 s on 16 vCPUs (Intel Xeon)."]}}